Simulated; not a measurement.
{"formula": "Cm4Si3S12", "space_group": "R3c", "property": "magnetic ground state among collinear orders", "method": {"name": "r²SCAN", "program": "dft", "known_error": "On compounds of Ce, Yb and the actinides in our tests, it told rightly whether a magnet has a net moment or is an antiferromagnet in 29 of 41, and gave moments to 30 of 43 that have no magnetic order."}, "notes": ["The moments are spins alone, and a site's is that within a sphere whose radius is about 0.4 of its atom's shortest bond.", "A label such as Cm1 counts that element's sites, in the structure's order.", "The values with spin–orbit coupling rest on a further run, with no atom moved and the spins started along c. All the others leave it out.", "Nearly all the compounds of Cm from which the hull is built are copies of like elements' compounds, so a missing competing phase is likelier than usual.", "The gap in r²SCAN is typically 20 to 30% too narrow, by our tests.", "With spin–orbit coupling a gap in r²SCAN is usually too narrow, so it needn't be nearer the real one than the gap without."], "caution": "Some of these results are doubtful; see the notes after them.", "structure": {"cell": {"a": 19.104, "c": 7.869}, "sites": [["Cm", "6a", 0, 0, 0], ["Cm", "18b", 0.005, 0.2332, 0.2121], ["Si", "18b", 0.1474, 0.4673, 0.3275], ["S", "18b", 0, 0.2679, 0.8569], ["S", "18b", 0.0847, 0.2025, 0.5093], ["S", "18b", 0.1247, 0.0617, 0.7491], ["S", "18b", 0.1519, 0.3802, 0.1694]], "relaxed_in": "r²SCAN", "starting_structure": "a guess, made by putting other elements into another crystal's structure, with its cell estimated from like compounds, by learned potentials and a fit to DFT's volumes"}, "values": {"magnetic_order": "antiferromagnetic", "kind_of_order_is_decided_in_this_method": false, "net_moment_μB_per_formula_unit": 0.0, "site_moments_μB": {"Cm1": [6.74, -6.74], "Cm2": [6.73, -6.73]}, "with_spin_orbit": {"sizes_of_spin_moments_μB": {"Cm": 6.57}}, "without_it_on_the_same_k_points": {"sizes_of_spin_moments_μB": {"Cm": 6.73}}, "list_of_orders": [{"order": "spins opposed in half of the Cm1–Cm1 pairs at 3.93 Å, half of the Cm1–Cm2 pairs at 4.71 Å, half of the Cm2–Cm2 pairs at 5.72 Å, half at 5.80 Å and half at 6.02 Å", "energy_meV_per_magnetic_atom": -3.5}, {"order": "the ground state's order (spins opposed in all of the Cm1–Cm1 pairs at 3.93 Å, 2/3 of the Cm1–Cm2 pairs at 4.71 Å, 1/3 of the Cm2–Cm2 pairs at 5.72 Å, all at 5.80 Å and 1/3 at 6.02 Å)", "energy_meV_per_magnetic_atom": -3.4}, {"order": "spins opposed in all of the Cm1–Cm1 pairs at 3.93 Å, 2/3 of the Cm1–Cm2 pairs at 4.71 Å, all of the Cm2–Cm2 pairs at 5.72 Å, 1/3 at 5.80 Å and 1/3 at 6.02 Å", "energy_meV_per_magnetic_atom": -3.3}, {"order": "parallel spins", "energy_meV_per_magnetic_atom": 0}]}, "ground_state": {"method": "r²SCAN", "program": "dft", "energy_above_hull_meV_per_atom": 12}, "notes_on_the_results": {"notes": ["By their coarse meshes of k-points, the list's energies can be several meV off.", "The crystal lies 12 meV per atom above another structure of this formula, one built by analogy with a form of Gd₄Si₃S₁₂, in space group P2_1/c.", "The magnetic order is undecided, since the lowest states are too close to rank with confidence. One of them has a net moment of 7.0 μB per formula unit, and the values are for another. Spins are opposed in all of the Cm1–Cm1 pairs at 3.93 Å and in 2/3 of the Cm2–Cm2 pairs at 4.29 Å. The spins form (101) layers 1.8 Å apart, two up and two down. The pairs that S bridges at over 140° are Cm–S–Cm at 5.80 Å (153°), all opposed.", "No state is clearly lower than this one, of those found from 36 collinear starts. The list's distances and energies, per Cm, are from rougher runs with fewer k-points, on the structure relaxed from parallel spins. With the full k-points, and relaxed only where that promised a gain, this state lies 3.4 meV per Cm below parallel spins. Relaxing this order promised next to no gain, so its structure is the one to which the parallel start relaxed. The list leaves out further states, from −3.3 up.", "The ground state's band edges weren't searched for again with spin–orbit coupling, so its gap with that may be too wide."]}}